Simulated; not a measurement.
{"property": "how strain changes a point defect's energies", "host": "rock-salt MgO", "formula": "MgO", "defect": "B on a site of Mg", "symbol": "B_Mg", "method": "Plane-wave PAW DFT, in a supercell of 160 sites with one k-point away from Γ, Gaussian smearing of 0.01 eV and no symmetry, at 0 K and without vibrations, dispersion or spin–orbit coupling. Each charge starts from its own lowest site, structure and spin, which a search of many sites, rebonded shapes and random moves had found in r²SCAN and HSE06, without strain and with an older build. HSE06 relaxed the atoms to 0.005 eV/Å without strain, and to 0.01 at each strain of the series. DD-r²SCAN and r²SCAN each moved the atoms again, without strain. Each method has its own lattice and elastic constants, and its cutoff's middle is 510 eV in HSE06, 570 eV in DD-r²SCAN and 570 eV in r²SCAN. DD-r²SCAN is a dielectric-dependent global hybrid on r²SCAN, whose 33.3% of exact exchange is the inverse of r²SCAN's optical permittivity. G₀W₀ gives only the slope of the host's gap, on r²SCAN's orbitals and lattice and among 6×6×6 k-points. Each relaxed cell was searched for lower electronic states, with an open shell's net spin held. A strained one starts from the unstrained structure and magnetic order, so another form may come lower under strain. Dipoles come from the stress less the perfect supercell's, averaged over the defect's own symmetry. Charged formation energies have Kumagai and Oba's correction, with r²SCAN's static permittivity and its slope in the strain. Their dipoles take the band edge's own slope, in place of the program's estimated offset.", "known_error": "Against measurements, and as a share of their mean size, HSE06 missed the volumes of 12 dopants in Si, Ge, GaAs and diamond by 20% on average, the pressure shifts of 16 levels in Si, Ge, GaAs and InP by 19%, and the traceless dipoles of 6 defects in Si and diamond by 26%, with every clear sign right. Most of those levels' shifts are largely the band's own. No other host was checked, and so no oxide or nitride.", "definitions": "Strain and stress are positive in tension. The conventional cell's a lies along x and its b in the plane of x and y, and tensors are listed as xx, yy, zz, yz, xz and xy. The elastic dipole is minus the formation energy's slope in the strain, with the atoms' chemical potentials fixed. The relaxation volume is that energy's slope in the pressure, where 1 Å³ is 6.24 meV/GPa. It's the crystal's change of volume at a fixed number of sites. An atom's listed neighbours are only its nearest, and may leave out bonds that are over about a tenth longer. A charged defect's values depend on where its electrons go, and have the Fermi level tied to the valence band's top unless they name the conduction band. Where a strain splits either edge, dipoles and slopes take its mean, while the series takes the highest valence state and the lowest conduction one. Under biaxial strain the crystal is a film on the named plane with a free face, and under uniaxial stress a bar along the named direction with free sides, both by linear elasticity. Slopes are for the printed orientation under each equivalent plane or direction. The series takes at each sign the one that lowers the energy most, as if the defect could turn. Each charge is oriented and turned by itself, so the difference of two charges' printed slopes needn't be a level's.", "notes": ["By the search it can also take the charge -2, at which it wasn't strained.", "All the methods share a supercell and k-point that needn't have the host's symmetry. Where an unpaired electron has nearly equal orbitals to choose from, that can pick one or turn the dipole."], "host_crystal": {"space_group": "Fm-3m", "a_b_c_Å": {"HSE06": [4.202, 4.202, 4.202], "DD-r²SCAN": [4.166, 4.166, 4.166], "r²SCAN": [4.204, 4.204, 4.204]}, "volume_per_atom_Å3": {"HSE06": 9.27, "DD-r²SCAN": 9.04, "r²SCAN": 9.29}, "bulk_modulus_GPa": {"HSE06": 167, "DD-r²SCAN": 181, "r²SCAN": 167}, "elastic_constants_in_HSE06_GPa": {"C11": 306, "C12": 97, "C44": 155}, "band_gap_eV": {"HSE06": 6.55, "DD-r²SCAN": 8.94, "r²SCAN": 5.69}, "gap_under_pressure_meV_per_GPa": {"HSE06": 64.5, "DD-r²SCAN": 64.7, "r²SCAN": 61.2, "G₀W₀": 73.0}, "dipole_to_add_per_unit_charge_for_the_conduction_band_in_HSE06_eV": [10.8, 10.8, 10.8, 0.0, 0.0, 0.0]}, "states": [{"charge": 1, "net_spin_μB": 0, "structure_in_HSE06": {"point_group_within_0.1_Å": "3m", "in_words": "One B has 3 O at 1.40 Å, and lies 0.92 Å from a site of Mg, which in the perfect crystal has 6 neighbours at a mean 2.10 Å. The host's other largest moves are O by 0.34 Å, O by 0.34 Å and O by 0.34 Å.", "nearest_atoms_Å": ["B 0.00 0.00 0.00", "O -0.45 -0.45 -1.25", "O -0.45 1.25 0.45", "O 1.25 -0.45 0.45"]}, "Bader_charges_and_volumes_in_HSE06": "B +2.40 e and 1.6 Å³; the perfect host's Mg +1.74 e and 4.5 Å³; the perfect host's O -1.74 e and 14.1 Å³", "elastic_dipole_eV": {"HSE06": [3.6, 3.6, 3.6, -2.1, -2.1, 2.1], "DD-r²SCAN": [3.3, 3.3, 3.3, -2.2, -2.2, 2.2], "r²SCAN": [3.4, 3.4, 3.4, -2.1, -2.1, 2.1]}, "relaxation_volume_Å3": {"HSE06": 3.5, "DD-r²SCAN": 2.9, "r²SCAN": 3.3}, "relaxation_volume_with_the_Fermi_level_at_the_conduction_band_Å3": {"HSE06": 13.8, "DD-r²SCAN": 13.3, "r²SCAN": 13.1}, "slopes_of_the_formation_energy": {"meV_per_%_of_biaxial_strain": {"(0 0 1), (0 1 0), (1 0 0)": {"HSE06": -49, "DD-r²SCAN": -46, "r²SCAN": -48}}, "meV_per_%_of_strain_under_uniaxial_stress": {"[1 1 0], [1 0 -1], [0 1 -1]": {"HSE06": -45, "DD-r²SCAN": -44, "r²SCAN": -44}, "[1 -1 0], [0 1 1], [1 0 1]": {"HSE06": -2, "DD-r²SCAN": 1, "r²SCAN": -1}}}}, {"charge": 0, "net_spin_μB": 1, "structure_in_HSE06": {"point_group_within_0.04_Å": "3m", "in_words": "One B has 3 O at 1.53 Å, and lies 0.70 Å from a site of Mg, which in the perfect crystal has 6 neighbours at a mean 2.10 Å. The largest moments, in μB, are 0.52 on B.", "nearest_atoms_Å": ["B 0.00 0.00 0.00", "O 1.47 -0.30 0.30", "O -0.30 1.48 0.30", "O -0.29 -0.29 -1.48"]}, "Bader_charges_and_volumes_in_HSE06": "B +1.67 e and 4.9 Å³", "elastic_dipole_eV": {"HSE06": [2.7, 2.7, 2.7, -3.0, -3.0, 3.0], "DD-r²SCAN": [2.4, 2.4, 2.4, -3.1, -3.1, 3.1], "r²SCAN": [2.5, 2.5, 2.5, -3.0, -3.0, 3.0]}, "relaxation_volume_Å3": {"HSE06": 2.6, "DD-r²SCAN": 2.1, "r²SCAN": 2.4}, "slopes_of_the_formation_energy": {"meV_per_%_of_biaxial_strain": {"(0 0 1), (0 1 0), (1 0 0)": {"HSE06": -37, "DD-r²SCAN": -34, "r²SCAN": -34}}, "meV_per_%_of_strain_under_uniaxial_stress": {"[1 1 0], [1 0 -1], [0 1 -1]": {"HSE06": -49, "DD-r²SCAN": -49, "r²SCAN": -48}, "[1 -1 0], [0 1 1], [1 0 1]": {"HSE06": 14, "DD-r²SCAN": 17, "r²SCAN": 15}}}}, {"charge": -1, "net_spin_μB": 0, "structure_in_HSE06": {"point_group_within_0.1_Å": "4mm", "in_words": "One B has 1 O at 1.34 Å, and lies 0.68 Å from a site of Mg, which in the perfect crystal has 6 neighbours at a mean 2.10 Å.", "nearest_atoms_Å": ["B 0.00 0.00 0.00", "O 1.34 0.00 0.00"]}, "Bader_charges_and_volumes_in_HSE06": "B +0.85 e and 8.9 Å³", "elastic_dipole_eV": {"HSE06": [5.1, 14.4, 14.4, 0.0, 0.0, 0.0], "DD-r²SCAN": [5.2, 15.5, 15.5, 0.0, 0.0, 0.0], "r²SCAN": [4.8, 14.1, 14.1, 0.0, 0.0, 0.0]}, "relaxation_volume_Å3": {"HSE06": 10.9, "DD-r²SCAN": 10.7, "r²SCAN": 10.5}, "relaxation_volume_with_the_Fermi_level_at_the_conduction_band_Å3": {"HSE06": 0.5, "DD-r²SCAN": 0.3, "r²SCAN": 0.7}, "slopes_of_the_formation_energy": {"meV_per_%_of_biaxial_strain": {"(0 0 1), (0 1 0)": {"HSE06": -103, "DD-r²SCAN": -114, "r²SCAN": -102}, "(1 0 0)": {"HSE06": -255, "DD-r²SCAN": -278, "r²SCAN": -252}}, "meV_per_%_of_strain_under_uniaxial_stress": {"[1 1 0], [1 -1 0], [1 0 -1], [1 0 1]": {"HSE06": -49, "DD-r²SCAN": -54, "r²SCAN": -49}, "[0 1 1], [0 1 -1]": {"HSE06": -122, "DD-r²SCAN": -130, "r²SCAN": -120}}}}], "levels": [{"transition": "(+1/0)", "above_the_valence_band_eV": {"HSE06": 5.7, "DD-r²SCAN": 6.75, "r²SCAN": 4.74}, "growth_of_its_distance_from_the_valence_band_meV_per_GPa": {"HSE06": -6, "DD-r²SCAN": -5, "r²SCAN": -6}, "growth_of_its_distance_from_the_conduction_band_meV_per_GPa": {"HSE06": 70, "DD-r²SCAN": 70, "r²SCAN": 67}}, {"transition": "(0/-1)", "above_the_valence_band_eV": {"HSE06": 6.23, "DD-r²SCAN": 7.73, "r²SCAN": 5.44}, "growth_of_its_distance_from_the_valence_band_meV_per_GPa": {"HSE06": 52, "DD-r²SCAN": 53, "r²SCAN": 51}, "growth_of_its_distance_from_the_conduction_band_meV_per_GPa": {"HSE06": 13, "DD-r²SCAN": 11, "r²SCAN": 10}}], "agreement_of_the_methods": "Each of the defect's volumes and slopes has 3 methods. Of the 18 that aren't close to zero, they agree on every sign, and their range is a median 9% of the largest size. They agree on the order of the charges' volumes.", "series_in_HSE06": {"hydrostatic_pressure": {"volume_change_%": [-1.5, 0.0, 1.5], "pressure_GPa": [2.59, 0.0, -2.42], "band_gap_eV": [6.718, 6.554, 6.395], "charge_+1": {"change_in_formation_energy_meV": [51, 0, -58], "the_same_at_the_conduction_band_meV": [214, 0, -217], "mean_distance_from_B_to_its_3_nearest_O_Å": [1.4, 1.4, 1.4]}, "charge_0": {"change_in_formation_energy_meV": [38, 0, -43], "mean_distance_from_B_to_its_3_nearest_O_Å": [1.533, 1.533, 1.533]}, "charge_-1": {"change_in_formation_energy_meV": [167, 0, -170], "mean_distance_from_B_to_its_1_nearest_O_Å": [1.35, 1.342, 1.335]}, "(+1/0)_above_the_valence_band_eV": [5.682, 5.695, 5.71], "(0/-1)_above_the_valence_band_eV": [6.361, 6.232, 6.104]}, "biaxial_strain_on_(0 0 1)_unless_another_is_named": {"strain_%": [-2.0, -1.0, 0.0, 1.0, 2.0], "stress_GPa": [-7.76, -3.63, 0.0, 3.2, 6.02], "volume_change_per_unit_strain": 1.36, "band_gap_eV": [6.792, 6.671, 6.554, 6.392, 6.232], "rise_of_the_valence_top_beyond_its_mean_slope_meV": [51, 29, 0, 15, 28], "charge_+1": {"change_in_formation_energy_meV": [111, 70, 0, -46, -113], "the_same_at_the_conduction_band_meV": [349, 186, 0, -208, -435], "mean_distance_from_B_to_its_3_nearest_O_Å": [1.4, 1.4, 1.4, 1.4, 1.4]}, "charge_0": {"change_in_formation_energy_meV": [43, 30, 0, -46, -107], "mean_distance_from_B_to_its_3_nearest_O_Å": [1.532, 1.533, 1.533, 1.532, 1.531]}, "charge_-1": {"plane": ["(0 0 1)", "(0 0 1)", null, "(1 0 0)", "(1 0 0)"], "change_in_formation_energy_meV": [142, 72, 0, -272, -547], "mean_distance_from_B_to_its_1_nearest_O_Å": [1.348, 1.344, 1.342, 1.33, 1.319]}, "(+1/0)_above_the_valence_band_eV": [5.627, 5.656, 5.695, 5.696, 5.702], "(0/-1)_above_the_valence_band_eV": [6.33, 6.274, 6.232, 6.005, 5.792]}, "uniaxial_stress_along_[1 1 0]_unless_another_is_named": {"strain_%": [-1.0, 0.0, 1.0], "stress_GPa": [-3.36, 0.0, 3.15], "volume_change_per_unit_strain": 0.65, "band_gap_eV": [6.59, 6.554, 6.438], "rise_of_the_valence_top_beyond_its_mean_slope_meV": [33, 0, 45], "charge_+1": {"direction": ["[1 -1 0]", null, "[1 1 0]"], "change_in_formation_energy_meV": [31, 0, -4], "the_same_at_the_conduction_band_meV": [67, 0, -120], "mean_distance_from_B_to_its_3_nearest_O_Å": [1.4, 1.4, 1.4]}, "charge_0": {"direction": ["[1 -1 0]", null, "[1 1 0]"], "change_in_formation_energy_meV": [-18, 0, -52], "mean_distance_from_B_to_its_3_nearest_O_Å": [1.532, 1.533, 1.532]}, "charge_-1": {"direction": ["[1 1 0]", null, "[0 1 1]"], "change_in_formation_energy_meV": [12, 0, -171], "mean_distance_from_B_to_its_1_nearest_O_Å": [1.344, 1.342, 1.336]}, "(+1/0)_above_the_valence_band_eV": [5.646, 5.695, 5.647], "(0/-1)_above_the_valence_band_eV": [6.261, 6.232, 6.113]}}, "run_times": ["HSE06 relaxation and search for lower states of the perfect supercell, in the DFT code (160 atoms): 27 s on one H100.", "HSE06 relaxation and search for lower states, in the DFT code, 3 runs (160 atoms): 25 to 51 s each on one H200.", "HSE06 relaxations and searches for lower states under strain of the perfect supercell, in the DFT code, 2 runs (160 atoms): 40 to 42 s each on one H100.", "HSE06 relaxations and searches for lower states under strain of the perfect supercell, in the DFT code, 4 runs (160 atoms): 38 to 85 s each on one H200.", "HSE06 relaxations and searches for lower states under strain, in the DFT code, 3 runs (160 atoms): 132 to 200 s each on one H200.", "DD-r²SCAN relaxation and search for lower states of the perfect supercell, in the DFT code (160 atoms): 33 s on one H200.", "DD-r²SCAN relaxation and search for lower states, in the DFT code, 2 runs (160 atoms): 32 to 34 s each on one H200.", "DD-r²SCAN relaxation and search for lower states, in the DFT code (160 atoms): 61 s on one H100.", "r²SCAN relaxation and search for lower states of the perfect supercell, in the DFT code (160 atoms): 104 s on 8 vCPUs (AMD EPYC).", "r²SCAN relaxation and search for lower states, in the DFT code, 3 runs (160 atoms): 118 to 220 s each on 8 vCPUs (AMD EPYC)."]}